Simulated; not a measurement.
{"property": "segregation of a dopant, solute or vacancy to a planar fault", "host": "WSi2", "host_structure": "C11b", "fault": "stacking fault on (1 1 0), with a shift of 1/4[1 -1 1]", "guest": "C on a site of Si", "series": ["Guests on sites of Si at the stacking fault on (1 1 0), with a shift of 1/4[1 -1 1] in C11b WSi2"], "definition": "A segregation energy is that of the cell with the guest at a site, less that with it at the reference, 12.5 Å from the fault's middle. A negative one means that the fault binds the guest.", "method": "r²SCAN, with plane waves and PAW, in a fixed periodic cell of 132 sites, in which the faults lie 25 Å apart and the guest 9.0 Å from its images. The learned potential PET-MAD, which knows no charge, relaxed 15 starts, with the guest or its neighbours pushed off each site. r²SCAN relaxed every atom, from each ideal site and from a form off it, keeping each start's symmetry. The plane waves faded out smoothly about a cutoff of 390 eV, with Gaussian smearing of 0.2 eV, and energies are taken to zero width. It was relaxed on 3×3×1 k-points, and its energy is on 8×8×2. The DFT code's search for lower electronic states ran on each final structure, on the coarser mesh, and included magnetic ones. PBEsol and RPBE repeated the main sites as single points on r²SCAN's structures, at 390 and 390 eV. The structures were scaled by 0.999 for PBEsol and 1.011 for RPBE, which brings the pure host to that functional's own volume. There is no spin–orbit coupling, and no vibration or temperature. Neighbours are listed out to 3.15 Å, or to 1.22 times the nearest one's distance if that is more.", "known_errors": "These segregation energies haven't been checked against measurements. Wider or longer cells, or denser k-meshes, moved the energies of ten substitutional solutes in nonmagnetic elemental metals by 0.005 eV (5%) on average, and at most by 0.02. Larger cells weren't tried in compounds. A search with three times the starts and no symmetry changed one of 13 cases drawn at random, none of them an interstitial, by over 0.01 eV. That was Ni in TiN, by 0.06, which can leave its site in several directions. A metal's expansion is an estimate, corrected by the finer mesh's stress and a guessed stiffness, and can differ by 0.05 Å from its relaxed structure's.", "doubts": ["Some of these results are doubtful; see the notes after them."], "segregation_energy_on_the_site_nearest_the_fault's_middle_eV": {"r2SCAN": -0.016, "PBEsol": 0.055, "RPBE": 0.016}, "agreement": "The methods disagree on the sign. They span 0.071, or 245% of their mean size.", "lowest_site_near_the_fault": {"height_ang": -3.38, "segregation_energy_eV": {"r2SCAN": -0.104, "PBEsol": -0.092, "RPBE": -0.134}}, "sites": [{"height_ang": 1.11, "segregation_energy_eV": {"r2SCAN": -0.016, "PBEsol": 0.055, "RPBE": 0.016}, "r2SCAN": {"without_the_guest": {"neighbours_ang": "2 Si at 2.577, 2 W at 2.591, 2 W at 2.609, 1 Si at 2.612, 1 Si at 2.622, 1 Si at 2.634, 1 W at 2.636", "bader_charge_e": -0.04}, "neighbours_ang": "1 Si at 2.074, 1 Si at 2.108, 1 W at 2.222, 1 W at 2.371, 1 W at 2.411, 1 Si at 2.519, 1 Si at 2.926, 1 Si at 2.984, 1 Si at 3.012", "move_off_the_site_ang": 0.77, "bader_charge_e": -1.48, "moment_muB": 0.13, "segregation_on_the_coarser_mesh_eV": -0.021}}, {"height_ang": -3.38, "segregation_energy_eV": {"r2SCAN": -0.104, "PBEsol": -0.092, "RPBE": -0.134}, "r2SCAN": {"without_the_guest": {"neighbours_ang": "1 Si at 2.577, 2 W at 2.603, 3 W at 2.612, 1 Si at 2.612, 1 Si at 2.625, 2 Si at 2.632", "bader_charge_e": -0.04}, "neighbours_ang": "1 Si at 1.964, 1 W at 2.252, 1 W at 2.258, 1 W at 2.275, 1 W at 2.294, 1 Si at 2.961, 2 Si at 3.000, 1 Si at 3.030", "move_off_the_site_ang": 0.76, "bader_charge_e": -1.55, "segregation_on_the_coarser_mesh_eV": -0.115}}, {"height_ang": -5.65, "segregation_energy_eV": {"r2SCAN": -0.038}, "r2SCAN": {"without_the_guest": {"neighbours_ang": "1 Si at 2.570, 3 W at 2.608, 2 W at 2.617, 4 Si at 2.631", "bader_charge_e": -0.03}, "neighbours_ang": "1 Si at 2.019, 1 W at 2.279, 2 W at 2.296, 1 W at 2.319, 1 Si at 2.932, 2 Si at 2.964, 1 Si at 2.969", "move_off_the_site_ang": 0.66, "bader_charge_e": -1.42, "segregation_on_the_coarser_mesh_eV": -0.039}}, {"height_ang": -10.19, "segregation_energy_eV": {"r2SCAN": -0.001}, "r2SCAN": {"without_the_guest": {"neighbours_ang": "1 Si at 2.577, 5 W at 2.612, 4 Si at 2.629", "bader_charge_e": -0.04}, "neighbours_ang": "1 Si at 2.065, 2 W at 2.311, 2 W at 2.317, 2 Si at 2.914, 2 Si at 2.925", "move_off_the_site_ang": 0.6, "bader_charge_e": -1.35, "segregation_on_the_coarser_mesh_eV": 0.004}}, {"height_ang": 12.46, "role": "the reference", "stands_at_eV": 0.0, "r2SCAN": {"without_the_guest": {"neighbours_ang": "1 Si at 2.577, 5 W at 2.612, 4 Si at 2.628", "bader_charge_e": -0.04}, "neighbours_ang": "1 Si at 2.070, 4 W at 2.316, 2 Si at 2.910, 2 Si at 2.921", "move_off_the_site_ang": 0.59, "bader_charge_e": -1.34}}], "relaxation_volume_at_the_reference_from_the_cell's_pressure_r2SCAN_ang3": -3.5, "clean_fault_r2SCAN": {"energy_mJ_per_m2": 518, "expansion_along_the_normal_ang": -0.06, "volume_for_each_site_ang3": 13.38}, "perfect_crystal_r2SCAN": {"space_group": "I4/mmm (139)", "unstrained_cell_to_which_the_indices_refer": {"a_ang": 3.211, "b_ang": 3.211, "c_ang": 7.804, "alpha": 90.0, "beta": 90.0, "gamma": 90.0}, "bulk_modulus_at_fixed_shape_and_sites_GPa": 237}, "structures_r2SCAN": {"about": "The atoms are those nearest the guest, in Å from it, with z along the fault's normal.", "cell_ang": [[9.029, 0.0, 0.0], [4.46, 7.85, 0.0], [-2.257, 0.0, 24.918]], "at_a_height_of_1.11_ang": ["C 0.000 0.000 0.000", "Si -0.474 -1.053 -1.723", "Si 1.755 -1.020 0.568", "W -0.455 1.511 -1.564", "W -0.443 -2.265 0.544", "W 1.756 1.562 0.543", "Si 1.840 0.239 -1.704", "Si -2.704 -0.958 0.579", "Si -0.548 2.873 0.589", "Si 0.617 0.937 2.795", "Si -2.714 0.261 -1.637", "W -2.811 1.628 0.548", "W -1.638 -0.377 2.840", "Si 0.622 -1.662 2.799", "W 1.806 -2.352 -1.692", "Si 1.754 2.891 -1.661", "Si -1.647 2.210 2.780", "W -2.699 -2.348 -1.668", "W 0.660 -0.394 -3.928", "W 2.886 -0.368 2.789", "Si -0.436 -3.664 -1.653", "Si 4.043 0.272 0.545", "Si 1.816 -3.643 0.555", "Si -1.585 0.925 -3.917", "Si -1.586 -2.972 2.800", "Si 4.043 -1.040 -1.662", "Si 0.626 2.210 -3.911", "Si -2.682 -3.652 0.557", "W 0.609 3.559 2.793", "Si 2.854 2.247 2.794"], "at_the_reference": ["C 0.000 0.000 0.000", "Si -1.789 -1.041 0.001", "W 0.520 -2.254 0.000", "W -1.703 1.566 0.000", "W -0.596 -0.346 -2.212", "W -0.595 -0.347 2.214", "Si 1.648 0.960 -2.198", "Si 1.649 0.959 2.199", "Si 0.537 2.871 0.001", "Si 2.762 -0.952 0.001", "Si 1.658 -1.658 -2.258", "Si -0.623 2.261 2.259", "Si -0.624 2.262 -2.258", "Si 1.658 -1.659 2.259", "W 2.825 1.644 0.001", "Si -0.573 -2.961 -2.264", "Si -2.858 0.965 -2.264", "Si -0.573 -2.962 2.265", "Si -2.858 0.964 2.265", "Si -2.863 -1.666 -2.268", "Si -2.863 -1.666 2.269", "Si -1.716 -3.630 0.000", "Si -4.004 0.301 0.000", "W 3.919 -0.350 -2.267", "W 1.632 3.581 2.268", "W 1.631 3.582 -2.267", "W 3.920 -0.351 2.268", "Si 0.508 0.296 -4.511", "Si 0.508 0.296 4.512", "W -4.002 -2.329 0.000"]}, "notes_on_the_results": {"doubts": ["The guest lies 0.59 Å off its site at the reference, and not every direction was tried at each site. "]}, "run_times": ["r²SCAN relaxation of the perfect crystal, in the DFT code (3 atoms): 45 s on 8 vCPUs (AMD EPYC).", "a search of a boundary's structures on the learned potential PET-MAD (33 atoms): 40 s on 16 vCPUs (Intel Xeon).", "r²SCAN relaxation of a fault, with single points of it and of the perfect crystal, in the DFT code (33 atoms): 418 s on 16 vCPUs (AMD EPYC).", "a search of a guest's sites and forms on the learned potential PET-MAD (132 atoms): 72 s on 16 vCPUs (AMD EPYC).", "r²SCAN runs of the wide cell without a guest, in the DFT code, 2 runs (132 atoms): 120 to 252 s each on 16 vCPUs (AMD EPYC).", "r²SCAN relaxation and single point of a guest at one site, in the DFT code, 2 runs (132 atoms): 758 to 1,750 s each on 32 vCPUs (AMD EPYC, AMD EPYC 9755).", "r²SCAN relaxation and single point of a guest at one site, in the DFT code, 8 runs (132 atoms): 735 to 1,401 s each on 16 vCPUs (AMD EPYC, Intel Xeon, Intel Xeon 6975P-C).", "PBEsol search for the perfect crystal's volume, in the DFT code (3 atoms): 11 s on 8 vCPUs (AMD EPYC).", "PBEsol single points on r²SCAN's structures, in the DFT code, 2 runs (132 atoms): 520 to 1,342 s each on 16 vCPUs (AMD EPYC, Intel Xeon).", "PBEsol single points on r²SCAN's structures, in the DFT code (132 atoms): 490 s on 32 vCPUs (Intel Xeon).", "RPBE search for the perfect crystal's volume, in the DFT code (3 atoms): 21 s on 8 vCPUs (AMD EPYC).", "RPBE single points on r²SCAN's structures, in the DFT code, 2 runs (132 atoms): 690 to 984 s each on 16 vCPUs (Intel Xeon 6975P-C, Intel Xeon Platinum 8488C).", "RPBE single points on r²SCAN's structures, in the DFT code (132 atoms): 525 s on 32 vCPUs (Intel Xeon)."]}